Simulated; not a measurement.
{"series": "Adsorption of ZnEt2 on α-Al₂O₃(1-102)", "what_changes": "how the surface is ended", "about": "These values are gathered from the members' own records, and the series may have further members that aren't given here. A pair of members is compared in the methods that have both. The methods disagree on it if two put it in opposite orders, each by more than any stated margin, and it's otherwise too close to tell if one is within that margin. Signs are counted likewise. A percentage is null where the mean size is within the margin. Agreement between methods doesn't show that they're right.", "quantities": [{"quantity": "adsorption energy, in eV", "methods_and_checks": ["Plane-wave PAW DFT, with one adsorbate in a periodic slab's cell. A learned potential proposed the poses, r²SCAN+rVV10 relaxed the best, and the other functionals took its lowest structure, which they relaxed again on metals and left as it was elsewhere, so another form may be lower in them. Each value is for the lowest structure found in which the adsorbate stays whole, counted from the clean slab and the free adsorbate, and is negative for binding. A member that reacted in every start, or in effect in its lowest structure, is missing. Reactions weren't searched for and no barrier was calculated, so a member with no remark on a lower product may be only metastable too. Members can also differ in their cell, as each one's coverage shows, and unlike surfaces in their slab's thickness and in how fully they're ended."], "members": [{"member": "bare α-Al₂O₃(1-102)", "note": "0.8 per nm²; Zn bonded to the surface's Al at 2.53 Å; its class is unchecked against measurements", "r²SCAN+rVV10": -1.69, "rev-vdW-DF2": -1.25, "RPBE-D3": -1.28, "HSE06-D3": -1.79, "ωB97M-V": -1.72}, {"member": "fluorinated α-Al₂O₃(1-102), with 8.2 terminal F and 8.2 bridging F per nm²", "note": "0.8 per nm²; C bonded to the surface's Al at 2.34 Å, with 2 Al–O and 1 Al–F bonds of the slab opened; counted from a metastable form of the clean slab; the search also met a lower product of a reaction, at -2.47 eV in r²SCAN+rVV10; its class is unchecked against measurements", "r²SCAN+rVV10": -0.68, "rev-vdW-DF2": -0.48, "RPBE-D3": -0.52, "HSE06-D3": -0.63, "ωB97M-V": -0.68}, {"member": "hydroxylated α-Al₂O₃(1-102), with 4.1 terminal OH and 4.1 bridging OH per nm²", "note": "0.8 per nm²; C bonded to the surface's Al at 2.11 Å; counted from a metastable form of the clean slab; its class is unchecked against measurements", "r²SCAN+rVV10": -1.46, "rev-vdW-DF2": -0.92, "RPBE-D3": -1.06, "HSE06-D3": -1.48, "ωB97M-V": -1.51}], "agreement": {"margin": 0.05, "all methods": {"on_each_member's_sign": {"agree": 3, "disagree": 0}, "on_each_pair's_order": {"agree": 3, "disagree": 0}}, "rev-vdW-DF2 against r²SCAN+rVV10": {"on_each_member's_sign": {"agree": 3, "disagree": 0}, "on_each_pair's_order": {"agree": 3, "disagree": 0}, "mean_difference": 0.393, "mean_absolute_difference_as_percent_of_the_mean_size": 30.8, "mean_absolute_difference_in_changes_between_members_as_percent_of_their_mean_size": 33.7}, "RPBE-D3 against r²SCAN+rVV10": {"on_each_member's_sign": {"agree": 3, "disagree": 0}, "on_each_pair's_order": {"agree": 3, "disagree": 0}, "mean_difference": 0.323, "mean_absolute_difference_as_percent_of_the_mean_size": 25.3, "mean_absolute_difference_in_changes_between_members_as_percent_of_their_mean_size": 24.8}, "HSE06-D3 against r²SCAN+rVV10": {"on_each_member's_sign": {"agree": 3, "disagree": 0}, "on_each_pair's_order": {"agree": 3, "disagree": 0}, "mean_difference": -0.0233, "mean_absolute_difference_as_percent_of_the_mean_size": 4.4, "mean_absolute_difference_in_changes_between_members_as_percent_of_their_mean_size": 14.9}, "ωB97M-V against r²SCAN+rVV10": {"on_each_member's_sign": {"agree": 3, "disagree": 0}, "on_each_pair's_order": {"agree": 3, "disagree": 0}, "mean_difference": -0.0267, "mean_absolute_difference_as_percent_of_the_mean_size": 2.1, "mean_absolute_difference_in_changes_between_members_as_percent_of_their_mean_size": 5.0}}}]}